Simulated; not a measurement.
{"title": "Ordered monolayers of R–PO(OH)₂ (R = pentafluorophenyl) on bare wurtzite ZnO(10-10)", "method": "Plane-wave PAW DFT in VASP 6.6.1, at 0 K with no vibrations. rev-vdW-DF2 relaxed the structures, and r²SCAN+rVV10, optB88-vdW and BEEF-vdW are single points on those. The three vdW-DFs use VASP's recommended PAW datasets at 500 eV, and r²SCAN+rVV10 harder ones at 600 eV. The single points have real-space projectors, a dipole correction and on a metal a finer mesh of k-points than the relaxations. Smearing is Gaussian, of 0.15 eV on a metal and otherwise 0.03, and energies are extrapolated to none. At each density, rigid molecules with extended chains were packed from random starts, the learned potential PET-MAD-S with D3 relaxed and varied the best of those, and DFT relaxed the lowest few. The free molecule is the lowest of up to four conformers, with its chain extended. A second search on the potential began from the lowest arrangements of the heads and their protons that it had found with ethyl tails.", "known_errors": "This kind of calculation missed our marks against measured monolayers, each of which was compared at its measured density, or else at the one with the lowest energy per molecule. For 33 layers the change of work function was off by 0.5 to 0.6 eV (69 to 87%, by the functional), mostly too negative, which is about as poor as guessing one value. Only 8 of those were measured from a clean face, and there rev-vdW-DF2 was off by 0.4 eV (56%). The tilts of 22 were off by 23° (109%), mostly too large. The thicknesses of 13 were off by 18%, and the densities of 18 by 19%, both mostly too small. The energies are unchecked. A second, harder search of 55 random layers found a packing over 0.1 eV lower for 3 of them, by up to 0.3 eV (16%). It moved their changes of work function, which depend strongly on the packing, by about 0.14 eV (12%) on average, and by up to 1.6 eV. Finer k-points moved 16 layers' energies by at most 0.02 eV (0.3% on average). The layer is a perfect crystal with at most three molecules in its cell, on a flat face. So small a cell can space the heads unevenly, which overstates a layer's crowding. A real layer has disordered chains, domains and pinholes, and may rebuild the face, as thiolates do on Cu, Ag and Au by binding adatoms. The search started from the stated form of the head, with acidic protons free to move, so another form may be lower. No barrier to forming the layer, or to its falling apart, was calculated. The energies leave out the entropy that a gas loses on binding, and any solvent, so they don't by themselves say which density forms. ", "face": {"name": "bare wurtzite ZnO(10-10)", "made": "The slab was cut from the bulk crystal, with 4 bilayers, of which the lowest 2 are held. Its back is bare and relaxed. It keeps the lattice constants of r²SCAN+rVV10, and was relaxed again in each layer's own cell."}, "molecule": {"formula": "C₆H₂F₅O₃P", "smiles": "OP(=O)(O)c1c(F)c(F)c(F)c(F)c1F", "R": "pentafluorophenyl"}, "equation": "R–PO(OH)₂ → RPO₃H* + H*", "notation": "* marks what is on the face, and a negative energy is downhill from the clean face and the gas. The H* is on one of the face's anions. A tilt is from the face's normal, and the thickness runs from the clean face's highest atom to each molecule's highest, both other than H, and is averaged over the cell's molecules. The change of work function is that of the vacuum level over the face, against that under the slab. It leaves out band bending.", "layers": [{"molecules_per_nm²": 3.98, "area_per_molecule_Å²": 25.1, "molecules_in_the_cell": 2, "k_points": "2×3", "energy_of_the_equation_per_molecule_eV": {"rev-vdW-DF2": -3.2, "r²SCAN+rVV10": -3.62, "optB88-vdW": -3.59, "BEEF-vdW": -2.73}, "energy_per_area_in_rev-vdW-DF2_eV_per_nm²": -12.7, "change_of_work_function_eV": {"rev-vdW-DF2": 1.11, "r²SCAN+rVV10": 1.18, "optB88-vdW": 1.13, "BEEF-vdW": 1.3}, "tilt_of_each_tail_degrees": [43, 7], "thickness_Å": 7.9, "each_molecule's_bonds_to_the_face_Å": ["O–Zn 1.98, O–Zn 2.04", "O–Zn 2.14, O–Zn 2.14, O–Zn 2.25"], "packings_relaxed_with_the_potential": 476, "DFT's_other_packings_above_it_eV_per_molecule": [0.0, 0.03, 0.13], "notes_on_the_results": {"doubts": ["Protons moved as it relaxed. In each cell the molecules have given 3 to the face, where by the equation they give 2. The values are of the relaxed structure."]}}, {"molecules_per_nm²": 2.98, "area_per_molecule_Å²": 33.5, "molecules_in_the_cell": 1, "k_points": "3×3", "energy_of_the_equation_per_molecule_eV": {"rev-vdW-DF2": -3.56, "r²SCAN+rVV10": -3.89, "optB88-vdW": -3.86, "BEEF-vdW": -3.27}, "energy_per_area_in_rev-vdW-DF2_eV_per_nm²": -10.6, "change_of_work_function_eV": {"rev-vdW-DF2": 0.92, "r²SCAN+rVV10": 0.99, "optB88-vdW": 0.94, "BEEF-vdW": 1.06}, "tilt_of_each_tail_degrees": [19], "thickness_Å": 8.0, "each_molecule's_bonds_to_the_face_Å": ["O–Zn 1.93, O–Zn 1.98"], "packings_relaxed_with_the_potential": 213, "DFT's_other_packings_above_it_eV_per_molecule": [0.0, 0.06, 0.09]}, {"molecules_per_nm²": 2.39, "area_per_molecule_Å²": 41.9, "molecules_in_the_cell": 2, "k_points": "2×2", "energy_of_the_equation_per_molecule_eV": {"rev-vdW-DF2": -3.57, "r²SCAN+rVV10": -3.91, "optB88-vdW": -3.86, "BEEF-vdW": -3.3}, "energy_per_area_in_rev-vdW-DF2_eV_per_nm²": -8.5, "change_of_work_function_eV": {"rev-vdW-DF2": 0.93, "r²SCAN+rVV10": 1.01, "optB88-vdW": 0.95, "BEEF-vdW": 1.07}, "tilt_of_each_tail_degrees": [57, 27], "thickness_Å": 6.9, "each_molecule's_bonds_to_the_face_Å": ["O–Zn 1.92, O–Zn 1.96", "O–Zn 1.94, O–Zn 1.97"], "packings_relaxed_with_the_potential": 479, "DFT's_other_packings_above_it_eV_per_molecule": [0.0, 0.06], "notes_on_the_results": {"doubts": ["Protons moved as it relaxed. In each cell the molecules have given 3 to the face, where by the equation they give 2. The values are of the relaxed structure."]}}], "between_the_densities": {"molecules_per_nm²_with_the_lowest_energy_per_molecule": {"rev-vdW-DF2": 2.39, "r²SCAN+rVV10": 2.39, "optB88-vdW": 2.39, "BEEF-vdW": 2.39}, "one_density_is_within_0.05_eV_of_the_lowest_in_every_method": true, "energy_of_each_added_molecule_eV": {"from 2.39 to 2.98 per nm²": {"rev-vdW-DF2": -3.5, "r²SCAN+rVV10": -3.8, "optB88-vdW": -3.9, "BEEF-vdW": -3.2}, "from 2.98 to 3.98 per nm²": {"rev-vdW-DF2": -2.1, "r²SCAN+rVV10": -2.8, "optB88-vdW": -2.8, "BEEF-vdW": -1.1}}, "note": "An added molecule's energy is a small difference between two layers, which magnifies their errors several times."}, "structure_of_one_layer": {"molecules_per_nm²": 3.98, "cell_Å": [[9.677, 0.0, 0.0], [0.0, 5.196, 0.0], [0.0, 0.0, 36.0]], "atoms_Å": ["Zn 1.61 0.16 1.34 held", "O 1.61 1.97 1.00 held", "Zn 3.22 2.58 1.82 held", "O 3.22 4.54 1.96 held", "Zn -0.00 5.18 3.88 held", "O 0.00 1.94 3.77 held", "Zn 1.62 2.56 4.68 held", "O 1.61 4.53 4.76 held", "Zn 1.60 5.17 6.63", "O 1.62 1.95 6.60", "Zn 0.02 2.55 7.61", "O -0.01 4.54 7.60", "Zn 3.18 5.15 9.39", "O 9.74 1.97 9.52", "Zn 1.69 2.43 10.66", "O 1.58 4.42 10.39", "Zn 4.83 0.16 1.34 held", "O 4.84 1.97 1.00 held", "Zn 6.45 2.58 1.82 held", "O 6.45 4.54 1.96 held", "Zn 3.22 5.18 3.88 held", "O 3.23 1.94 3.77 held", "Zn 4.84 2.56 4.68 held", "O 4.84 4.53 4.76 held", "Zn 4.85 5.16 6.64", "O 4.85 1.95 6.59", "Zn 3.24 2.52 7.62", "O 3.22 4.51 7.55", "Zn 6.42 5.22 9.46", "O 3.28 1.91 9.49", "Zn 4.82 2.55 10.72", "O 4.81 4.54 10.33", "Zn 8.06 0.16 1.34 held", "O 8.06 1.97 1.00 held", "Zn 9.68 2.58 1.82 held", "O 9.67 4.54 1.96 held", "Zn 6.45 5.18 3.88 held", "O 6.45 1.94 3.77 held", "Zn 8.07 2.56 4.68 held", "O 8.06 4.53 4.76 held", "Zn 8.06 5.18 6.64", "O 8.07 1.97 6.62", "Zn 6.44 2.55 7.61", "O 6.46 4.55 7.62", "Zn 0.02 5.20 9.44", "O 6.44 1.98 9.51", "Zn 8.09 2.52 10.48", "O 8.07 4.54 10.43", "O 6.09 2.81 12.29", "P 7.04 1.92 13.06", "O 6.40 0.61 13.63", "O 8.26 1.53 12.19", "C 7.58 2.87 14.51", "C 6.99 2.79 15.77", "F 6.06 1.84 16.05", "C 7.30 3.68 16.80", "F 6.71 3.56 18.00", "C 8.22 4.69 16.57", "F 8.53 5.57 17.54", "C 8.84 4.80 15.32", "F 9.72 5.80 15.10", "C 8.51 3.90 14.32", "F 9.09 4.07 13.11", "H 5.44 5.64 13.27", "O 4.15 0.40 12.55", "P 3.02 1.39 12.82", "O 3.30 2.78 12.20", "O 1.65 0.97 12.22", "C 2.91 1.50 14.63", "C 2.21 2.55 15.23", "F 1.64 3.49 14.45", "C 2.06 2.67 16.60", "F 1.34 3.69 17.13", "C 2.65 1.73 17.45", "F 2.52 1.84 18.78", "C 3.37 0.68 16.89", "F 3.96 -0.23 17.70", "C 3.48 0.56 15.51", "F 4.18 -0.51 15.07", "H 8.11 4.99 11.32", "H 1.61 4.94 11.28", "H 4.62 4.92 11.27"]}, "run_times": ["rev-vdW-DF2 relaxation of a molecule in VASP, with the learned potential PET-MAD-S choosing the steps, 3 runs (17 atoms): 539 to 805 s each on 32 vCPUs (AMD EPYC).", "single points of a molecule in VASP, in rev-vdW-DF2, optB88-vdW, BEEF-vdW (17 atoms): 425 s on 32 vCPUs (AMD EPYC).", "single points of a molecule in VASP, in r²SCAN+rVV10 (17 atoms): 292 s on 32 vCPUs (AMD EPYC).", "search over packings with the learned potential PET-MAD-S and D3, 20 runs (74 to 114 atoms): 668 to 1,630 s each on 32 vCPUs (AMD EPYC, Intel Xeon).", "rev-vdW-DF2 relaxation in VASP, with the learned potential PET-MAD-S choosing the steps, 10 runs (80 to 114 atoms): 444 to 3,128 s each on 32 vCPUs (AMD EPYC).", "rev-vdW-DF2 relaxation in VASP, with the learned potential PET-MAD-S choosing the steps, 10 runs (32 to 49 atoms): 474 to 1,682 s each on 16 vCPUs (AMD EPYC, Intel Xeon).", "single points in VASP, in rev-vdW-DF2, optB88-vdW, BEEF-vdW, 3 runs (80 to 114 atoms): 739 to 1,783 s each on 32 vCPUs (AMD EPYC).", "single points in VASP, in r²SCAN+rVV10, 6 runs (32 to 114 atoms): 551 to 2,115 s each on 32 vCPUs (AMD EPYC, Intel Xeon).", "single points in VASP, in rev-vdW-DF2, with spin, 2 runs (82 to 114 atoms): 378 to 1,146 s each on 32 vCPUs (AMD EPYC).", "single points in VASP, in rev-vdW-DF2, optB88-vdW, BEEF-vdW, 3 runs (32 to 49 atoms): 689 to 1,172 s each on 16 vCPUs (AMD EPYC).", "search over packings with the learned potential PET-MAD-S and D3, 10 runs (45 to 49 atoms): 221 to 309 s each on 16 vCPUs (AMD EPYC, Intel Xeon).", "single points in VASP, in rev-vdW-DF2, with spin (49 atoms): 487 s on 16 vCPUs (AMD EPYC)."]}